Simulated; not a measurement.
{"formula": "SrIrF6", "space_group": "P-1", "property": "magnetic ground state among collinear orders", "method": {"name": "r²SCAN", "program": "The DFT code, and the DFT code for spin–orbit coupling, in r²SCAN's locally collinear form", "known_error": "On insulators without a U in our tests, it told rightly whether a magnet has a net moment or is an antiferromagnet in 124 of 135, missed measured ordered moments by 0.4 μB on average, and gave an order to 9 of 22 that really have none. Its competing phases and elements may have used any of our builds. Put on one zero, their energies agreed within 0.13 meV per atom in nine of ten, but about one magnetic run in fifty ended in another state."}, "notes": ["The moments are spins alone, and a site's is that within a sphere whose radius is about 0.4 of its atom's shortest bond. That holds only a third to three quarters of a 4d or 5d ion's spin.", "A label such as F1 counts that element's sites, in the structure's order.", "The values with spin–orbit coupling rest on a further run, with no atom moved and the spins started along c. All the others leave it out.", "The magnetic orders were compared without spin–orbit coupling, which is strong on Ir, and can change which is lowest."], "caution": "Some of these results are doubtful; see the notes after them.", "values": {"magnetic_order": "ferromagnetic", "kind_of_order_is_decided_in_this_method": false, "net_moment_μB_per_formula_unit": 1.0, "magnetisation_T": 0.11, "site_moments_μB": {"Ir": 0.51, "F1": 0.05, "F2": 0.06}, "with_spin_orbit": {"sizes_of_spin_moments_μB": {"Ir": 0.09}, "net_spin_moment_μB_per_formula_unit": 0.17}, "without_it_on_the_same_k_points": {"sizes_of_spin_moments_μB": {"Ir": 0.52}, "net_spin_moment_μB_per_formula_unit": 1.0}, "list_of_orders_from_another_structure_or_filling": [{"order": "spins opposed in all of the Ir–Ir pairs at 4.60 Å, none at 4.79 Å and none at 4.82 Å", "energy_meV_per_magnetic_atom": -0.2}, {"order": "parallel spins", "energy_meV_per_magnetic_atom": 0}, {"order": "spins opposed in none of the Ir–Ir pairs at 4.60 Å, none at 4.79 Å and all at 4.82 Å", "energy_meV_per_magnetic_atom": 0.0}, {"order": "spins opposed in all of the Ir–Ir pairs at 4.60 Å, all at 4.79 Å and all at 4.82 Å", "energy_meV_per_magnetic_atom": 0.1}]}, "structure": {"cell": {"a": 4.599, "b": 4.791, "c": 4.821, "alpha": 97.49, "beta": 97.37, "gamma": 97.99}, "sites": [["Sr", "1a", 0, 0, 0], ["Ir", "1h", 0.5, 0.5, 0.5], ["F", "2i", 0.1553, 0.5602, 0.2567], ["F", "2i", 0.2589, 0.1587, 0.5621], ["F", "2i", 0.4436, 0.75, 0.8434]], "relaxed_in": "r²SCAN", "starting_structure": "a guess, made by putting other elements into another crystal's structure, and relaxing or resizing it with learned potentials"}, "ground_state": {"method": "r²SCAN", "program": "The DFT code, and the DFT code for spin–orbit coupling, in r²SCAN's locally collinear form", "energy_above_hull_meV_per_atom": 0}, "notes_on_the_results": {"notes": ["By their coarse meshes of k-points, the list's energies can be several meV off.", "The runs in the list of orders had another structure, spin state or filling of the orbitals than the ground state, so their energies don't measure the coupling of its spins.", "The lowest orders that were compared lie within 1 meV per magnetic atom of each other, so in this method the crystal would order only below about 10 K, if at all, unless other pairs of spins couple more strongly.", "The crystal's relaxation began in space group R-3 with 8 atoms in the primitive cell, and didn't keep that symmetry.", "The magnetic order is undecided, since the lowest states are too close to rank with confidence. One of them has opposed spins and no net moment, and the values are for another.", "No state is clearly lower than this one, of those found from 13 collinear starts. The list's distances and energies, per Ir, are from rougher runs with fewer k-points, on one structure close to the final one. With the two compared states relaxed and with the full k-points, the best other state lies 0.2 meV per Ir lower. That is so slight that parallel spins are shown by convention. In the rougher runs, an opposed order at −0.2 meV per Ir has a gap in r²SCAN that is 0.11 eV wider than parallel spins'. The list leaves out further states, from +0.2 up.", "The starting structure's symmetry leaves electrons in a partly filled degenerate level, so strains that split it were tried too, and led to this state.", "Parallel spins gain 164 meV per Ir on leaving the crystal's symmetry, under which the electrons share a degenerate level's orbitals equally. That comes from filling some of those orbitals rather than others, together with the distortion, and mostly from the filling if the atoms hardly move.", "Without a U, the gap in r²SCAN of a compound with moments on an open d shell can be several times too narrow.", "The two runs' gaps are 0.77 eV with the coupling and 0.58 eV without it, and the gap that is given adds that change to the ground state's own. The spins' common axis was held where it started, and another may be lower in energy.", "With spin–orbit coupling, Ir's spin density can point many ways within each atom, and r²SCAN has no unique form for that. The run with it takes the locally collinear form, which follows the spin's direction at each point. The gap and Ir's spin can depend strongly on that choice, and on the code. The projected form, which is the DFT code's default and takes only the spin along one axis, tends to give narrower gaps, and the multicollinear form wider ones. None is known to be the most accurate.", "The integral of the spin density's size, whatever its direction, is 1.07 μB per formula unit with the coupling and 1.08 without it."]}}